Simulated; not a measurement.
{"material": "Fm-3m CaF₂(110) on Cmc2₁ SrBi₂Ta₂O₉(100)", "family": "junctions of semiconductors and insulators", "design": {"substrate": "SrBi2Ta2O9", "film": "CaF2", "fit": 1}, "method": "One abrupt interface between two stoichiometric slabs in vacuum, at 0 K, with the film strained to the substrate. Indices are on the axes of each space group's standard setting. Each crystal was relaxed beforehand in r²SCAN+rVV10 in VASP. The learned potential PET-MAD ranked its faces and endings, and with D3 chose the arrangement, and but for magnetic metals and some other magnets set the film's thinning and inner displacements and each slab's far face, which DFT holds as they are. r²SCAN+rVV10 in our DFT code (PAW, 480 eV, dipole correction) relaxed up to 6 Å on each side of the interface, and the same atoms of each slab alone, for up to three pairs of endings. The values are those of the pair with the highest work of separation less the cost of its two cuts, which is the potential's less what the bare slabs gain in DFT. That pair's bare substrate is then looked up in a table, made once beforehand, of the slabs that this library's calculations relaxed for the same cut of that face. The lowest in the same cell and on the same k-mesh is taken, unless one on another mesh, or in a smaller cell that tiles this one, is clearly lower. Any with more paired anions is passed over. The table's slab is run as it stands, in this cell and on this k-mesh, and here it's 0.24 J/m² lower than the search's own. So the work of separation, the substrate's bare levels and the dipole are that slab's. The bare film is the search's own, and may not be its lowest. The field that carries the joined cell's band edges to the interface is still fitted with the search's own slab. Band edges are those of the unstrained bulk crystals in HSE06, plus any spin–orbit shift, lined up by the atoms' potentials in each slab's middle, and followed to the interface along any field there. The spin–orbit shifts of SrBi₂Ta₂O₉ are HSE06's own, on that build. They're how far the whole zone's edges move, against the mean potential, when the coupling is turned on.", "check_against_measurements": {"summary": "The valence offsets were compared with published measurements on 103 pairs, whatever face was measured, and the conduction offsets on 40, many of them derived from measured gaps. They were 0.91 and 0.93 eV off (root mean square). Half of the valence offsets were within 0.38 eV, but 19 missed by over 1 eV, and the worst by 3.9 eV. Sorted afterwards, those with a face that is said to be made neutral by a partly filled plane, or with a warning of a field, did no better than predicting no change, and those with a gap of over 6 eV were about 1.2 eV off. The work and the dipole are unchecked. About a fifth of the library was added after this comparison: most of its magnets, ordered alloys and semimetals, every crystal of over 24 atoms, and those with Pr, Nd or a noble gas.", "properties": {"valence offset": {"bar": "missed, with a mean error in a change of 0.92 eV, against a bar of 0.35 and 1.76 for predicting no change", "least_change_taken_as_resolved": "0.95 eV"}, "conduction offset": {"bar": "missed, with a mean error in a change of 0.70 eV, against a bar of 0.35 and 1.42 for predicting no change", "least_change_taken_as_resolved": "0.95 eV"}}}, "known_limit": "Our DFT code often warns that a k-mesh, which is shifted off Γ, lacks the crystal's symmetry. For 107 bulk crystals with that warning, the HSE06 gaps were within 0.1 eV of VASP's. Its effect on the slabs is untested.", "warnings": ["Only those faces of SrBi₂Ta₂O₉ that have small cells were tried, so it may have one of lower energy.", "Nothing tests how far the two crystals would react in time, or whether this interface could be grown. Other faces, endings or oxygen contents can give very different values."], "caution": "Some of these results are doubtful; see the notes after them.", "substrate": {"formula": "SrBi2Ta2O9", "space_group": "Cmc2_1", "lattice_lengths_A": [24.755, 5.533, 5.518], "face": "(100)", "cells_in_the_ending": 1, "outer_planes_before_relaxing": "O₂, Bi₂ at 1.3 Å, O₂ at 2.3 Å (the cut goes through a plane of O₄, and leaves it partly filled, with O₂)", "on_the_relaxed_bare_face": "each element's outermost atom lies at a depth of 0.0 Å for Bi, 0.6 Å for O, 4.9 Å for Ta and 7.1 Å for Sr", "hse06_gap_eV": 3.74, "r2scan_rvv10_gap_without_spin_orbit_coupling_eV": 2.9, "spin_orbit_coupling_included": true, "bare_ionisation_energy_eV": 5.98, "bare_electron_affinity_eV": 2.24}, "film": {"formula": "CaF2", "space_group": "Fm-3m", "lattice_lengths_A": [5.427, 5.427, 5.427], "face": "(110)", "cells_in_the_ending": 1, "outer_planes_before_relaxing": "CaF₂, CaF₂ at 1.9 Å", "on_the_relaxed_bare_face": "each element's outermost atom lies at a depth of 0.0 Å for F and 0.2 Å for Ca", "note": "The lattice lengths are the unstrained crystal's, and the bare levels the strained film's.", "hse06_gap_eV": 9.49, "r2scan_rvv10_gap_without_spin_orbit_coupling_eV": 7.94, "spin_orbit_coupling_included": false, "bare_ionisation_energy_eV": 8.94, "bare_electron_affinity_eV": -0.56}, "fit": "3 cells of CaF₂(110) on 2 of SrBi₂Ta₂O₉(100), with [001] along [001], in 61.1 Å² and 202 atoms; the film is strained by +1.7% and −3.9% in the plane and +1.6% along its normal", "values": {"valence_offset_eV": -2.52, "conduction_offset_eV": 3.23, "work_of_separation_J_per_m2": 0.61, "shortest_distance_across_A": 2.25, "interface_dipole_eV": 0.43, "alignment": "straddling (type I), with the lower conduction edge in SrBi₂Ta₂O₉ and the higher valence edge in SrBi₂Ta₂O₉"}, "standard_errors": {}, "definitions": {"valence_offset_eV": "The film's valence edge less the substrate's.", "conduction_offset_eV": "The film's conduction edge less the substrate's.", "work_of_separation_J_per_m2": "The energy to part the interface into two relaxed slabs, with the film still strained.", "shortest_distance_across_A": "The shortest distance between an atom of the substrate and one of the film.", "interface_dipole_eV": "How far joining raises the film's levels against the substrate's, from where a common vacuum level puts them."}, "search": ["the learned potential PET-MAD, with D3's dispersion, relaxed 32 placings, and has a work of separation of 0.89 J/m² for this one, against its own bare slabs", "SrBi₂Ta₂O₉ ends, before relaxing and in one cell of its face, in O₂, Bi₂ at 1.3 Å, O₂ at 2.3 Å (the cut goes through a plane of O₄, and leaves it partly filled, with O₂)", "CaF₂ ends, before relaxing and in one cell of its face, in CaF₂, CaF₂ at 1.9 Å"], "other_endings": [], "bonding": "shortest distance across 2.25 Å (F–Bi, the film's atom first); contacts within 1.17 times their covalent radii and 0.7 Å of both atoms' shortest: F–Bi 1.6 per nm² at 2.25 Å, Ca–O 6.6 per nm² at 2.36–2.40 Å", "structure": {"cell_A": [[5.518, 0.0, 0.0], [0.0, 11.066, 0.0], [0.0, 0.0, 57.6]], "symbols": "O O Bi Bi O O Ta Ta O O O O Sr Sr O O O O O O Ta Ta O O Bi Bi O O O O Bi Bi O O Ta Ta O O O O Sr Sr O O O O Ta Ta O O O O Bi Bi O O O O Bi Bi O O Ta Ta O O O O Sr Sr O O O O O O Ta Ta O O Bi Bi O O O O Bi Bi O O Ta Ta O O O O Sr Sr O O O O Ta Ta O O O O Bi Bi O O Ca F F Ca F F Ca F F Ca F F Ca F F Ca F F Ca F F Ca F F Ca F F Ca F F Ca F F Ca F F Ca F F Ca F F Ca F F Ca F F Ca F F Ca F F Ca F F Ca F F Ca F F Ca F F Ca F F Ca F F Ca F F Ca F F Ca F F Ca F F Ca F F Ca F F", "substrate_atoms": 112, "positions_from_the_learned_potential_A": [[1.39, 0.34, 6.57], [4.15, 5.21, 6.57], [5.3, 0.95, 7.68], [2.54, 4.6, 7.67], [2.87, 0.78, 8.98], [0.11, 4.76, 8.98], [2.83, 1.35, 10.78], [0.07, 4.18, 10.78], [4.29, 2.71, 10.72], [1.53, 2.82, 10.73], [1.44, 0.04, 11.24], [4.2, 5.49, 11.24], [2.79, 4.14, 12.86], [0.03, 1.39, 12.86], [0.13, 3.92, 12.86], [2.89, 1.61, 12.86], [4.17, 5.45, 14.57], [1.41, 0.08, 14.57], [1.6, 2.88, 14.96], [4.36, 2.65, 14.96], [0.07, 4.16, 14.96], [2.83, 1.37, 14.96], [0.15, 4.5, 16.81], [2.91, 1.03, 16.81], [2.55, 4.32, 17.8], [5.3, 1.22, 17.8], [1.3, 2.82, 19.02], [4.06, 2.71, 19.02], [4.06, 5.48, 19.08], [1.3, 0.05, 19.08], [5.3, 3.98, 20.29], [2.55, 1.55, 20.29], [2.91, 3.8, 21.29], [0.15, 1.73, 21.29], [2.83, 4.14, 23.14], [0.07, 1.39, 23.14], [4.36, 5.42, 23.14], [1.6, 0.12, 23.14], [1.41, 2.85, 23.52], [4.17, 2.68, 23.52], [2.79, 1.37, 25.24], [0.03, 4.16, 25.24], [0.13, 1.16, 25.24], [2.89, 4.38, 25.24], [4.21, 2.73, 26.86], [1.43, 2.8, 26.86], [0.08, 1.42, 27.38], [2.84, 4.11, 27.29], [1.51, 0.04, 27.39], [4.28, 5.49, 27.33], [0.08, 2.04, 29.16], [2.85, 3.62, 29.09], [2.84, 2.71, 31.17], [0.09, 4.2, 29.69], [4.3, 4.15, 31.33], [1.4, 4.17, 31.33], [1.39, 5.88, 6.57], [4.15, 10.75, 6.57], [5.3, 6.48, 7.68], [2.54, 10.13, 7.67], [2.87, 6.31, 8.98], [0.11, 10.29, 8.98], [2.83, 6.89, 10.78], [0.07, 9.71, 10.78], [4.29, 8.24, 10.72], [1.53, 8.35, 10.73], [1.44, 5.57, 11.24], [4.2, 11.02, 11.24], [2.79, 9.67, 12.86], [0.03, 6.92, 12.86], [0.13, 9.46, 12.86], [2.89, 7.14, 12.86], [4.17, 10.98, 14.57], [1.41, 5.62, 14.57], [1.6, 8.42, 14.96], [4.36, 8.18, 14.96], [0.07, 9.69, 14.96], [2.83, 6.91, 14.96], [0.15, 10.03, 16.81], [2.91, 6.57, 16.81], [2.55, 9.85, 17.8], [5.3, 6.75, 17.8], [1.3, 8.35, 19.02], [4.06, 8.25, 19.02], [4.06, 11.01, 19.08], [1.3, 5.59, 19.08], [5.3, 9.52, 20.29], [2.55, 7.08, 20.29], [2.91, 9.33, 21.29], [0.15, 7.27, 21.29], [2.83, 9.67, 23.14], [0.07, 6.93, 23.14], [4.36, 10.95, 23.14], [1.6, 5.65, 23.14], [1.41, 8.38, 23.52], [4.17, 8.22, 23.52], [2.79, 6.91, 25.24], [0.03, 9.69, 25.24], [0.13, 6.69, 25.24], [2.89, 9.91, 25.24], [4.21, 8.27, 26.91], [1.44, 8.35, 26.89], [0.09, 6.95, 27.35], [2.84, 9.66, 27.35], [1.52, 5.56, 27.32], [4.28, 11.02, 27.39], [0.15, 7.29, 29.18], [2.82, 9.09, 29.16], [2.88, 7.43, 30.65], [0.19, 9.48, 30.22], [4.35, 8.56, 31.5], [1.48, 8.6, 31.62], [3.0, 2.52, 50.82], [4.33, 0.68, 51.02], [1.68, 0.68, 51.03], [0.24, 0.68, 49.14], [1.64, 2.52, 49.02], [4.36, 2.52, 49.02], [3.0, 2.52, 47.07], [4.41, 0.68, 47.11], [1.6, 0.68, 47.11], [0.24, 0.68, 45.15], [1.65, 2.53, 45.15], [4.36, 2.53, 45.15], [3.0, 2.53, 43.2], [4.41, 0.68, 43.2], [1.6, 0.68, 43.2], [0.24, 0.68, 41.25], [1.65, 2.53, 41.25], [4.36, 2.53, 41.25], [3.0, 2.53, 39.3], [4.41, 0.68, 39.3], [1.6, 0.68, 39.3], [0.25, 0.7, 37.42], [1.63, 2.5, 37.3], [4.34, 2.56, 37.36], [2.94, 2.55, 35.38], [4.39, 0.78, 35.54], [1.64, 0.54, 35.28], [0.13, 0.78, 33.63], [1.57, 2.48, 33.39], [4.21, 2.44, 33.37], [3.0, 6.21, 50.82], [4.33, 4.37, 51.02], [1.68, 4.37, 51.03], [0.24, 4.37, 49.14], [1.64, 6.21, 49.02], [4.36, 6.21, 49.02], [3.0, 6.21, 47.07], [4.41, 4.37, 47.11], [1.6, 4.37, 47.11], [0.24, 4.37, 45.15], [1.65, 6.21, 45.15], [4.36, 6.21, 45.15], [3.0, 6.21, 43.2], [4.41, 4.37, 43.2], [1.6, 4.37, 43.2], [0.24, 4.37, 41.25], [1.65, 6.21, 41.25], [4.36, 6.21, 41.25], [3.0, 6.21, 39.3], [4.41, 4.37, 39.3], [1.6, 4.37, 39.3], [0.21, 4.39, 37.33], [1.64, 6.24, 37.25], [4.34, 6.19, 37.35], [2.89, 6.2, 35.23], [4.31, 4.37, 35.32], [1.5, 4.33, 35.34], [0.11, 4.4, 33.34], [1.45, 6.21, 33.42], [4.2, 6.23, 33.31], [3.0, 9.9, 50.82], [4.33, 8.06, 51.02], [1.68, 8.06, 51.03], [0.24, 8.06, 49.14], [1.64, 9.9, 49.02], [4.36, 9.9, 49.02], [3.0, 9.9, 47.07], [4.41, 8.06, 47.11], [1.6, 8.06, 47.11], [0.24, 8.06, 45.15], [1.65, 9.9, 45.15], [4.36, 9.9, 45.15], [3.0, 9.9, 43.2], [4.41, 8.06, 43.2], [1.6, 8.06, 43.2], [0.24, 8.06, 41.25], [1.65, 9.9, 41.25], [4.36, 9.9, 41.25], [3.0, 9.9, 39.3], [4.41, 8.06, 39.3], [1.6, 8.06, 39.3], [0.24, 8.03, 37.36], [1.68, 9.9, 37.36], [4.42, 9.89, 37.39], [3.14, 9.88, 35.54], [4.37, 7.95, 35.46], [1.59, 8.25, 35.2], [0.06, 7.97, 33.43], [0.43, 0.21, 31.54], [4.58, 9.95, 33.8]], "relaxed_positions_A": [[1.39, 0.34, 6.57], [4.15, 5.21, 6.57], [5.3, 0.95, 7.68], [2.54, 4.6, 7.67], [2.87, 0.78, 8.98], [0.11, 4.76, 8.98], [2.83, 1.35, 10.78], [0.07, 4.18, 10.78], [4.29, 2.71, 10.72], [1.53, 2.82, 10.73], [1.44, 0.04, 11.24], [4.2, 5.49, 11.24], [2.79, 4.14, 12.86], [0.03, 1.39, 12.86], [0.13, 3.92, 12.86], [2.89, 1.61, 12.86], [4.17, 5.45, 14.57], [1.41, 0.08, 14.57], [1.6, 2.88, 14.96], [4.36, 2.65, 14.96], [0.07, 4.16, 14.96], [2.83, 1.37, 14.96], [0.15, 4.5, 16.81], [2.91, 1.03, 16.81], [2.55, 4.32, 17.8], [5.3, 1.22, 17.8], [1.3, 2.82, 19.02], [4.06, 2.71, 19.02], [4.06, 5.48, 19.08], [1.3, 0.05, 19.08], [5.3, 3.98, 20.29], [2.55, 1.55, 20.29], [2.91, 3.8, 21.29], [0.15, 1.73, 21.29], [2.83, 4.14, 23.14], [0.07, 1.39, 23.14], [4.36, 5.42, 23.14], [1.6, 0.12, 23.14], [1.41, 2.85, 23.52], [4.17, 2.68, 23.52], [2.79, 1.37, 25.24], [0.03, 4.16, 25.24], [0.13, 1.16, 25.24], [2.89, 4.38, 25.24], [4.21, 2.73, 26.86], [1.43, 2.8, 26.87], [0.08, 1.42, 27.37], [2.84, 4.12, 27.28], [1.51, 0.04, 27.39], [4.28, 5.49, 27.33], [0.08, 2.05, 29.15], [2.86, 3.63, 29.09], [2.84, 2.7, 31.11], [0.08, 4.2, 29.69], [4.31, 4.12, 31.34], [1.4, 4.14, 31.33], [1.39, 5.88, 6.57], [4.15, 10.75, 6.57], [5.3, 6.48, 7.68], [2.54, 10.13, 7.67], [2.87, 6.31, 8.98], [0.11, 10.29, 8.98], [2.83, 6.89, 10.78], [0.07, 9.71, 10.78], [4.29, 8.24, 10.72], [1.53, 8.35, 10.73], [1.44, 5.57, 11.24], [4.2, 11.02, 11.24], [2.79, 9.67, 12.86], [0.03, 6.92, 12.86], [0.13, 9.46, 12.86], [2.89, 7.14, 12.86], [4.17, 10.98, 14.57], [1.41, 5.62, 14.57], [1.6, 8.42, 14.96], [4.36, 8.18, 14.96], [0.07, 9.69, 14.96], [2.83, 6.91, 14.96], [0.15, 10.03, 16.81], [2.91, 6.57, 16.81], [2.55, 9.85, 17.8], [5.3, 6.75, 17.8], [1.3, 8.35, 19.02], [4.06, 8.25, 19.02], [4.06, 11.01, 19.08], [1.3, 5.59, 19.08], [5.3, 9.52, 20.29], [2.55, 7.08, 20.29], [2.91, 9.33, 21.29], [0.15, 7.27, 21.29], [2.83, 9.67, 23.14], [0.07, 6.93, 23.14], [4.36, 10.95, 23.14], [1.6, 5.65, 23.14], [1.41, 8.38, 23.52], [4.17, 8.22, 23.52], [2.79, 6.91, 25.24], [0.03, 9.69, 25.24], [0.13, 6.69, 25.24], [2.89, 9.91, 25.24], [4.21, 8.27, 26.92], [1.44, 8.35, 26.89], [0.09, 6.96, 27.33], [2.84, 9.67, 27.33], [1.52, 5.57, 27.32], [4.28, 11.03, 27.4], [0.14, 7.29, 29.18], [2.81, 9.1, 29.15], [2.88, 7.43, 30.58], [0.19, 9.46, 30.2], [4.34, 8.54, 31.49], [1.47, 8.56, 31.59], [3.01, 2.5, 50.79], [4.33, 0.66, 51.0], [1.68, 0.66, 51.0], [0.25, 0.66, 49.11], [1.64, 2.5, 49.0], [4.37, 2.5, 49.0], [3.01, 2.5, 47.05], [4.41, 0.66, 47.08], [1.6, 0.66, 47.08], [0.25, 0.66, 45.13], [1.65, 2.51, 45.12], [4.36, 2.51, 45.12], [3.01, 2.51, 43.18], [4.41, 0.66, 43.18], [1.6, 0.66, 43.18], [0.25, 0.66, 41.23], [1.65, 2.51, 41.23], [4.36, 2.51, 41.23], [3.01, 2.51, 39.28], [4.41, 0.66, 39.28], [1.6, 0.66, 39.28], [0.25, 0.67, 37.38], [1.63, 2.47, 37.3], [4.35, 2.54, 37.36], [2.93, 2.53, 35.36], [4.37, 0.76, 35.54], [1.63, 0.5, 35.28], [0.12, 0.76, 33.61], [1.56, 2.46, 33.42], [4.21, 2.41, 33.39], [3.01, 6.19, 50.79], [4.33, 4.35, 51.0], [1.68, 4.35, 51.0], [0.25, 4.35, 49.11], [1.64, 6.19, 49.0], [4.37, 6.19, 49.0], [3.01, 6.19, 47.05], [4.41, 4.35, 47.08], [1.6, 4.35, 47.08], [0.25, 4.35, 45.13], [1.65, 6.19, 45.12], [4.36, 6.19, 45.12], [3.01, 6.19, 43.18], [4.41, 4.35, 43.18], [1.6, 4.35, 43.18], [0.25, 4.35, 41.23], [1.65, 6.19, 41.23], [4.36, 6.19, 41.23], [3.01, 6.19, 39.28], [4.41, 4.35, 39.28], [1.6, 4.35, 39.28], [0.21, 4.36, 37.3], [1.65, 6.22, 37.25], [4.35, 6.17, 37.36], [2.89, 6.18, 35.22], [4.32, 4.34, 35.34], [1.5, 4.31, 35.36], [0.1, 4.37, 33.33], [1.43, 6.18, 33.45], [4.21, 6.2, 33.34], [3.01, 9.88, 50.79], [4.33, 8.04, 51.0], [1.68, 8.04, 51.0], [0.25, 8.04, 49.11], [1.64, 9.88, 49.0], [4.37, 9.88, 49.0], [3.01, 9.88, 47.05], [4.41, 8.04, 47.08], [1.6, 8.04, 47.08], [0.25, 8.04, 45.13], [1.65, 9.88, 45.12], [4.36, 9.88, 45.12], [3.01, 9.88, 43.18], [4.41, 8.04, 43.18], [1.6, 8.04, 43.18], [0.25, 8.04, 41.23], [1.65, 9.88, 41.23], [4.36, 9.88, 41.23], [3.01, 9.88, 39.28], [4.41, 8.04, 39.28], [1.6, 8.04, 39.28], [0.25, 8.01, 37.32], [1.68, 9.88, 37.36], [4.42, 9.87, 37.37], [3.13, 9.85, 35.52], [4.35, 7.93, 35.46], [1.57, 8.23, 35.21], [0.06, 7.94, 33.41], [0.44, 0.17, 31.54], [4.59, 9.93, 33.82]], "largest_force_eV_per_A": 0.071}, "notes_on_the_results": {"warnings": ["SrBi₂Ta₂O₉'s bare levels, and so the dipole, are those of its partly filled plane, and may be far from a real surface's. So may the line-up, where the crystals hardly bond.", "The joined cell has rearranged, moving an atom of Bi in SrBi₂Ta₂O₉ by 1.5 Å and an atom of F in CaF₂ by 2.6 Å, and another search could end elsewhere.", "The crystals have begun to react or mix, and the values include that. These atoms have lost at least half of their shortest bonds to their own crystal, and are bonded to the other: 1 F of CaF₂ (from Ca to Bi).", "Alone, the slab of SrBi₂Ta₂O₉ has rearranged, moving an atom of Bi by 2.8 Å. Its bare levels are that slab's, and the work is measured against it.", "The method joins the film to the table's slab again only where under 0.5 J/m² of work is left, so this joined cell is the search's own, and may not be the lowest. A lower one would have a higher work, and could have another line-up and dipole.", "The comparison with measurements had each search's own bare slabs and joined cell, so it doesn't test a work that is found this way.", "The comparison with measurements had no search of the whole zone, and took every spin–orbit shift from r²SCAN, so it doesn't test how the edges of SrBi₂Ta₂O₉ are found here."]}, "run_times": ["structure search with the learned potential PET-MAD and D3 (202 atoms): 633 s on 16 vCPUs (AMD EPYC).", "r²SCAN+rVV10 potentials and edges of a bulk crystal in our DFT code, 2 runs (3 to 28 atoms): 9 to 16 s each on 16 vCPUs (AMD EPYC, Intel Xeon).", "HSE06 band edges of a bulk crystal in our DFT code (28 atoms): 33 s on 60 vCPUs (AMD EPYC).", "HSE06 band edges of a bulk crystal in our DFT code (3 atoms): 5 s on 16 vCPUs (Intel Xeon).", "r²SCAN+rVV10 relaxation of a slab in our DFT code, 3 runs (90 to 202 atoms): 53 to 1,236 s each on 16 vCPUs (AMD EPYC, Intel Xeon).", "r²SCAN+rVV10 single point of a slab in our DFT code, 3 runs (90 to 202 atoms): 25 to 293 s each on 16 vCPUs (AMD EPYC, Intel Xeon).", "r²SCAN+rVV10 single point of the table's slab in our DFT code (112 atoms): 133 s on 16 vCPUs (Intel Xeon).", "HSE06 band edges of SrBi₂Ta₂O₉, at listed points and over the zone, in our DFT code (28 atoms): 77 s on 16 vCPUs (AMD EPYC).", "HSE06 band edges of SrBi₂Ta₂O₉ over the zone, without and with spin–orbit coupling, each started from r²SCAN, in our DFT code (28 atoms): 733 s on 16 vCPUs (Intel Xeon).", "HSE06 band edges of CaF₂, at listed points and over the zone, in our DFT code (3 atoms): 7 s on 16 vCPUs (AMD EPYC)."]}